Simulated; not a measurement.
{"subject": "Segregation of Sb to the Σ7 (21-30)[0001] symmetric tilt boundary of Ru (hcp)", "series": ["Guests at the Σ7 (21-30)[0001] symmetric tilt boundary of Ru (hcp), in which the guest changes", "Sb at the grain boundaries of Ru (hcp), in which the boundary changes", "Sb at the Σ7 (21-30)[0001] symmetric tilt boundary of hcp metals, in which the host changes"], "method": "Plane-wave PAW r²SCAN, at a cutoff of 450 eV, with no spin–orbit coupling, zero-point energy or entropy. The periodic cell has 108 sites and one guest for every 0.61 nm² of the boundary, 8.3 Å from its images. Its size is fixed, and its second boundary, whose atoms are held, is 12.2 Å away. The learned potential PET-MAD proposed forms at the boundary from 31 starts. r²SCAN relaxed 7 of those forms, mostly the likeliest to be lowest. The perfect crystal, in a cell of 96 sites, was searched likewise. The starts had the guest both on sites and in holes, and an atom that it replaces goes to the perfect crystal. A guest beside a vacancy wasn't tried, and a large one may lie lower there. Relaxations ran to 0.015 eV/Å, looser than the program's default, on 6 k-points with a Gaussian smearing of 0.25 eV. Each energy is a single point on 39 k-points, at a smearing of 0.15 eV, with a search for lower electronic states, extrapolated to no smearing. In those the program solves a few k-points and interpolates to the rest, which isn't its default, and the search's trials take a coarser mesh. The other cells' meshes are about as dense. The other methods are such single points on r²SCAN's lowest structures, scaled to their own volume of Ru: PBEsol (360 eV, lengths × 0.9954) and RPBE (360 eV, lengths × 1.0116). Neighbours are an element's atoms up to 1.25 times as far as its nearest. A segregation energy is a form's energy less that of the guest's lowest form in the perfect crystal, so a negative one means that the boundary binds it. Whether the guest would dissolve or precipitate isn't tested.", "known_errors": "In our tests on 14 cases in metals, twice the area moved the lowest segregation energy by 0.04 eV on average (6% of the mean size, and at most 0.20 eV), and the change in the work of separation by 0.05 eV on average (5% of the mean size, and at most 0.39 eV). Harder searches on other potentials found a form over 0.05 eV lower, in the bulk or at the boundary, in none of 40 random cases, and on the faces in 1 of 40.", "lab_check": "This sort missed its lab check, of segregation energies in metals. Differences between guests' enthalpies in one metal were off by 0.43 eV, or 139% of their measured size. The median of three of our higher-energy boundaries stood for a polycrystal. Ours is the lowest site's energy at 0 K, while a measurement is made hot, and averages over many sites.", "clean_boundary": {"method": "r²SCAN", "crystal": "hcp", "sigma": 7, "disorientation_deg": 21.79, "energy_J_m2": 1.841, "excess_volume_A": 0.29, "work_of_separation_J_m2": 5.22, "roomiest_hole_radius_A": 2.02, "roomiest_hole_radius_in_the_bulk_A": 1.89, "repeat_in_coincidence_cells": 1, "found_by": "A search of 1,330 trials on interatomic potentials, ranked by the learned PET-MAD, varied the grains' slide, the boundary's number of atoms and its repeat, at the crystal's composition. r²SCAN relaxed the lowest candidates, and this is the lowest of those that ended soundly, or the simplest that ties with it."}, "in_the_perfect_crystal": [{"form": "in place of Ru", "r²SCAN": {"site_without_the_guest": {"neighbours": "12 Ru at a mean 2.67 Å", "Voronoi_volume_A3": 13.5}, "guest_to_neighbours_A": {"Ru": [2.71, 2.71, 2.71, 2.71, 2.71, 2.71, 2.76, 2.76, 2.76, 2.76, 2.76, 2.77]}, "guest_Voronoi_volume_A3": 14.5, "largest_move_of_the_host_A": 0.07, "guest_Bader_charge_e": 0.44}}], "at_the_boundary": [{"form": "in place of Ru, 1.0 Å from the plane (the roomiest site)", "such_places_per_nm2": 3.28, "r²SCAN": {"site_without_the_guest": {"neighbours": "13 Ru at a mean 2.87 Å", "Voronoi_volume_A3": 16.5}, "guest_off_that_site_A": 0.33, "guest_to_neighbours_A": {"Ru": [2.69, 2.71, 2.73, 2.85, 2.85, 2.93, 2.93, 2.97, 2.98, 3.06, 3.06, 3.24]}, "guest_Voronoi_volume_A3": 17.5, "largest_move_of_the_host_A": 0.13, "guest_Bader_charge_e": 0.37, "segregation_energy_eV": -1.4}}, {"form": "in place of Ru, 1.1 Å from the plane", "such_places_per_nm2": 3.28, "r²SCAN": {"site_without_the_guest": {"neighbours": "9 Ru at a mean 2.69 Å", "Voronoi_volume_A3": 15.2}, "guest_to_neighbours_A": {"Ru": [2.54, 2.64, 2.64, 2.71, 2.79, 2.86, 2.86, 3.0, 3.06, 3.06, 3.09]}, "guest_Voronoi_volume_A3": 16.5, "largest_move_of_the_host_A": 0.16, "guest_Bader_charge_e": 0.33, "segregation_energy_eV": -0.99}}, {"form": "in place of Ru, 2.3 Å from the plane", "such_places_per_nm2": 3.28, "r²SCAN": {"site_without_the_guest": {"neighbours": "11 Ru at a mean 2.68 Å", "Voronoi_volume_A3": 14.2}, "guest_to_neighbours_A": {"Ru": [2.54, 2.65, 2.65, 2.7, 2.82, 2.85, 2.85, 2.99, 3.03, 3.09, 3.09]}, "guest_Voronoi_volume_A3": 16.5, "largest_move_of_the_host_A": 0.84, "guest_Bader_charge_e": 0.33, "segregation_energy_eV": -0.92}}, {"form": "in place of Ru, 2.7 Å from the plane", "such_places_per_nm2": 3.28, "r²SCAN": {"site_without_the_guest": {"neighbours": "11 Ru at a mean 2.69 Å", "Voronoi_volume_A3": 14.5}, "guest_to_neighbours_A": {"Ru": [2.67, 2.67, 2.77, 2.77, 2.78, 2.78, 2.78, 2.78, 2.8, 2.97, 3.01]}, "guest_Voronoi_volume_A3": 16.1, "largest_move_of_the_host_A": 0.2, "guest_Bader_charge_e": 0.39, "segregation_energy_eV": -0.81}}, {"form": "in place of Ru, 0.6 Å from the plane", "such_places_per_nm2": 3.28, "r²SCAN": {"site_without_the_guest": {"neighbours": "9 Ru at a mean 2.61 Å", "Voronoi_volume_A3": 14.0}, "guest_to_neighbours_A": {"Ru": [2.46, 2.53, 2.55, 2.67, 2.67, 2.71, 2.71, 2.72, 2.86]}, "guest_Voronoi_volume_A3": 14.9, "largest_move_of_the_host_A": 0.12, "guest_Bader_charge_e": 0.43, "segregation_energy_eV": -0.77}}, {"form": "in place of Ru, 1.8 Å from the plane (the tightest site)", "such_places_per_nm2": 3.28, "r²SCAN": {"site_without_the_guest": {"neighbours": "11 Ru at a mean 2.64 Å", "Voronoi_volume_A3": 13.3}, "guest_to_neighbours_A": {"Ru": [2.46, 2.54, 2.55, 2.66, 2.66, 2.71, 2.73, 2.73, 2.9]}, "guest_Voronoi_volume_A3": 14.9, "largest_move_of_the_host_A": 0.78, "guest_Bader_charge_e": 0.43, "segregation_energy_eV": -0.71}}], "lowest_form": {"segregation_energy_eV": {"r²SCAN": -1.4, "PBEsol": -1.49, "RPBE": -1.35}, "agreement": "The methods agree on the sign. In r²SCAN, PBEsol and RPBE the boundary binds the guest. They span 0.14 eV, or 9% of the largest."}, "cohesion": {"method": "The cell is parted at the weakest cut that was found for the clean boundary (others may be as weak) by 13 Å of vacuum, with a dipole correction, and relaxed. The change in the work of separation is the guest's energy on the faces less that in its lowest form at the boundary (Rice and Wang's measure), so a positive one strengthens it and a negative one embrittles it. This is ideal brittle parting, with no plasticity, and it matters only as far as the guest gathers there. r²SCAN relaxed 4 of the potential's forms on the faces. Some places that would also draw an added Ru atom out of the perfect crystal aren't counted for an added guest.", "lab_check": "This sort passed its lab check, of the sign of a guest's effect on cohesion in metals. Most of those measurements are loose, and the size of the change is unchecked.", "doubts": ["Some of these results are doubtful; see the notes after them."], "with_the_guest_in_its_lowest_form_on_or_just_under_either_face": {"form": "in place of Ru, 0.2 Å beyond the outermost plane of a face", "r²SCAN": {"site_without_the_guest": {"neighbours": "5 Ru at a mean 2.57 Å"}, "guest_to_neighbours_A": {"Ru": [2.72, 2.75, 2.75, 2.78, 2.78]}, "largest_move_of_the_host_A": 0.16, "guest_Bader_charge_e": 0.1, "change_in_work_function_eV": 0.1, "segregation_energy_eV": -3.47}, "change_in_work_of_separation_eV_per_guest": {"r²SCAN": -2.07, "PBEsol": -1.99, "RPBE": -1.85}, "at_this_coverage": {"r²SCAN": {"J_m2": -0.54, "percent_of_the_clean_work": -10.4}}, "agreement": "The methods agree on the sign. In r²SCAN, PBEsol and RPBE it lowers the work of separation of the boundary. They span 0.22 eV, or 11% of the largest."}, "with_the_guest_left_where_that_cut_finds_it": {"form": "in place of Ru, 0.4 Å beneath the outermost plane of a face, though open to the vacuum", "r²SCAN": {"site_without_the_guest": {"neighbours": "8 Ru at a mean 2.63 Å"}, "guest_off_that_site_A": 0.48, "guest_to_neighbours_A": {"Ru": [2.72, 2.76, 2.78, 2.78, 2.82, 2.82, 3.07, 3.1]}, "largest_move_of_the_host_A": 0.05, "guest_Bader_charge_e": 0.17, "change_in_work_function_eV": -0.1, "segregation_energy_eV": -2.49}, "change_in_work_of_separation_eV_per_guest": {"r²SCAN": -1.09, "PBEsol": -1.02, "RPBE": -0.97}, "at_this_coverage": {"r²SCAN": {"J_m2": -0.29, "percent_of_the_clean_work": -5.5}}, "agreement": "The methods agree on the sign. In r²SCAN, PBEsol and RPBE it lowers the work of this parting, which isn't the easiest. They span 0.12 eV, or 11% of the largest."}, "notes_on_the_results": {"doubts": ["In r²SCAN, PBEsol and RPBE, on the faces, the cell without the guest is magnetic, which may be an artefact."]}}, "structure": {"about": "The lowest form at the boundary, relaxed in r²SCAN, in Å, from the guest outwards. The boundary is normal to z.", "cell": [[4.262, 7.154, 0.0], [-4.262, 7.154, 0.0], [0.0, 0.0, 24.483]], "atoms": "Sb 0.00 0.00 0.00; Ru 0.00 -2.68 -0.14; Ru 0.00 2.33 1.39; Ru 0.00 2.21 -1.61; Ru 2.16 0.80 1.67; Ru -2.17 0.80 1.67; Ru -2.18 0.68 -1.84; Ru 2.18 0.68 -1.84; Ru -2.18 -1.71 1.09; Ru 2.18 -1.71 1.09; Ru 2.18 -1.68 -1.34; Ru -2.18 -1.68 -1.34; Ru 0.00 0.25 3.23; Ru 0.00 -2.29 2.46; Ru 0.00 0.16 -3.46; Ru -2.14 2.83 -0.12; Ru 2.14 2.83 -0.12; Ru 0.00 -2.36 -2.69; Ru 2.14 -1.25 3.60; Ru -2.14 -1.25 3.60; Ru 0.00 4.42 -0.15; Ru -2.13 -1.35 -3.87; Ru 2.13 -1.35 -3.87; Ru 2.14 3.33 2.61; Ru -2.14 3.33 2.61; Ru -2.14 3.24 -2.82; Ru 2.14 3.24 -2.82; Ru 0.00 2.81 4.07; Ru 0.00 -4.82 1.36; Ru 2.14 1.29 4.35; Ru -2.14 1.29 4.35; Ru 0.00 2.73 -4.29; Ru 0.00 -4.95 -1.55; Ru -2.13 1.21 -4.57; Ru 2.13 1.21 -4.57; Ru 0.00 -1.76 5.05; Ru 0.00 4.86 2.44; Ru 0.00 4.78 -2.70; Ru 0.00 -1.86 -5.29; Ru 0.00 0.78 5.81; Ru 0.00 -4.32 4.07; Ru 0.00 0.68 -6.05; Ru 0.00 -4.41 -4.29; Ru -2.13 -3.30 5.30; Ru 2.13 -3.30 5.30; Ru 2.13 -0.75 6.23; Ru -2.14 -0.75 6.23; Ru 2.13 -3.40 -5.53; Ru -2.13 -3.40 -5.53; Ru 2.13 -0.84 -6.45; Ru -2.13 -0.84 -6.45; Ru 0.00 6.99 0.31; Ru 0.00 5.39 5.05; Ru 0.00 5.29 -5.30; Ru 2.13 1.80 6.97; Ru -2.13 1.80 6.97; Ru 0.00 3.33 6.75; Ru 0.00 -6.88 3.15; Ru 0.00 3.23 -6.99; Ru -2.13 1.69 -7.23; Ru 2.13 1.69 -7.23; Ru 0.00 -3.83 6.75; Ru 0.00 -6.99 -3.44; Ru 0.00 -1.28 7.71; Ru 0.00 -3.93 -6.98; Ru 0.00 -1.35 -7.93; Ru 0.00 1.28 8.41; Ru 0.00 -6.38 5.82; Ru 2.13 -2.81 7.98; Ru -2.13 -2.81 7.98; Ru 0.00 1.17 -8.67; Ru 0.00 -6.47 -6.05; Ru 2.13 -2.89 -8.19; Ru -2.13 -2.89 -8.19; Ru 2.13 -0.24 8.86; Ru -2.13 -0.24 8.86; Ru -2.13 -0.34 -9.13; Ru 2.13 -0.34 -9.13; Ru 0.00 5.87 7.70; Ru 0.00 5.80 -7.93; Ru 0.00 -3.29 9.46; Ru 2.13 2.29 9.56; Ru -2.13 2.29 9.56; Ru 0.00 3.86 9.45; Ru 0.00 -3.41 -9.66; Ru 0.00 -5.87 8.40; Ru -2.13 2.20 -9.83; Ru 2.13 2.20 -9.83; Ru 0.00 3.75 -9.66; Ru 0.00 -0.75 10.48; Ru 0.00 -5.98 -8.67; Ru 0.00 -0.89 -10.62; Ru 0.00 1.62 10.93; Ru 2.13 -2.20 10.73; Ru -2.13 -2.20 10.73; Ru 0.00 1.65 -11.18; Ru -2.13 -2.38 -10.89; Ru 2.13 -2.38 -10.89; Ru 2.13 0.09 -11.96; Ru -2.13 0.09 -11.96; Ru 0.00 -5.54 10.93; Ru 0.00 6.41 10.48; Ru 0.00 6.26 -10.62; Ru 0.00 -5.51 -11.18; Ru 0.00 -2.88 12.13; Ru -2.13 2.67 12.09; Ru 2.13 2.67 12.09; Ru 0.00 4.27 12.13"}, "run_times": ["relaxations with the learned potential PET-MAD, which propose the guest's sites, 3 runs (96 to 108 atoms): 151 to 224 s each on 16 vCPUs (AMD EPYC, Intel Xeon).", "r²SCAN relaxation, 15 runs (96 to 108 atoms): 79 to 729 s each on 8 vCPUs (AMD EPYC, AMD EPYC 9755, Intel Xeon).", "r²SCAN single point, with a search for lower electronic states, in the DFT code, 2 runs (96 atoms): 659 to 747 s each on 8 vCPUs (AMD EPYC).", "PBEsol stresses of the perfect crystal, for its lattice, in the DFT code (2 atoms): 13 s on 16 vCPUs (AMD EPYC).", "PBEsol single point, with a search for lower electronic states, in the DFT code, 4 runs (96 to 108 atoms): 295 to 570 s each on 8 vCPUs (AMD EPYC, AMD EPYC 9755).", "RPBE stresses of the perfect crystal, for its lattice, in the DFT code (2 atoms): 13 s on 16 vCPUs (AMD EPYC).", "RPBE single point, with a search for lower electronic states, in the DFT code, 4 runs (96 to 108 atoms): 255 to 1,367 s each on 8 vCPUs (AMD EPYC, Intel Xeon).", "r²SCAN single point, with a search for lower electronic states, in the DFT code, 2 runs (108 atoms): 38 to 113 s each on one H200.", "r²SCAN single point, with a search for lower electronic states, in the DFT code, 9 runs (108 to 109 atoms): 612 to 3,907 s each on 16 vCPUs (AMD EPYC, Intel Xeon).", "r²SCAN relaxation, in which at least one calculation stopped for want of memory: 272 s on 8 vCPUs (AMD EPYC).", "r²SCAN relaxation, 6 runs (108 to 109 atoms): 410 to 1,742 s each on 16 vCPUs (AMD EPYC, AMD EPYC 9755, Intel Xeon).", "PBEsol single point, with a search for lower electronic states, in the DFT code, 2 runs (108 atoms): 53 to 59 s each on one H100.", "PBEsol single point, with a search for lower electronic states, in the DFT code (108 atoms): 59 s on one H200.", "RPBE single point, with a search for lower electronic states, in the DFT code, 2 runs (108 atoms): 61 to 66 s each on one H100.", "RPBE single point, with a search for lower electronic states, in the DFT code (108 atoms): 53 s on one H200."]}